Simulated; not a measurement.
{"material": "P2₁/c Sr₂B₂O₅(001) on Fddd Sc₂Se₃(001)", "family": "junctions of semiconductors and insulators", "design": {"substrate": "Sc2Se3", "film": "Sr2B2O5", "fit": 1}, "method": "One abrupt interface between two stoichiometric slabs in vacuum, at 0 K, with the film strained to the substrate. Indices are on the axes of each space group's standard setting. Each crystal was relaxed beforehand in r²SCAN+rVV10 in VASP. The learned potential PET-MAD ranked its faces and endings, and with D3 chose the arrangement, and but for magnetic metals and some other magnets set the film's thinning and inner displacements and each slab's far face, which DFT holds as they are. r²SCAN+rVV10 in our DFT code (PAW, 480 eV, dipole correction) relaxed up to 6 Å on each side of the interface, and the same atoms of each slab alone, for up to three pairs of endings. The values are those of the pair with the highest work of separation less the cost of its two cuts, which is the potential's less what the bare slabs gain in DFT. Band edges are those of the unstrained bulk crystals in HSE06, plus any spin–orbit shift from r²SCAN in VASP, lined up by the atoms' potentials in each slab's middle, and followed to the interface along any field there.", "check_against_measurements": {"summary": "The valence offsets were compared with published measurements on 103 pairs, whatever face was measured, and the conduction offsets on 40, many of them derived from measured gaps. They were 0.91 and 0.93 eV off (root mean square). Half of the valence offsets were within 0.38 eV, but 19 missed by over 1 eV, and the worst by 3.9 eV. Sorted afterwards, those with a face that is said to be made neutral by a partly filled plane, or with a warning of a field, did no better than predicting no change, and those with a gap of over 6 eV were about 1.2 eV off. The work and the dipole are unchecked. About a fifth of the library was added after this comparison: most of its magnets, ordered alloys and semimetals, every crystal of over 24 atoms, and those with Pr, Nd or a noble gas.", "properties": {"valence offset": {"bar": "missed, with a mean error in a change of 0.92 eV, against a bar of 0.35 and 1.76 for predicting no change", "least_change_taken_as_resolved": "0.95 eV"}, "conduction offset": {"bar": "missed, with a mean error in a change of 0.70 eV, against a bar of 0.35 and 1.42 for predicting no change", "least_change_taken_as_resolved": "0.95 eV"}}}, "known_limit": "Our DFT code often warns that a k-mesh, which is shifted off Γ, lacks the crystal's symmetry. For 107 bulk crystals with that warning, the HSE06 gaps were within 0.1 eV of VASP's. Its effect on the slabs is untested.", "warnings": ["Only those faces of Sr₂B₂O₅ that have small cells were tried, so it may have one of lower energy.", "Nothing tests how far the two crystals would react in time, or whether this interface could be grown. Other faces, endings or oxygen contents can give very different values."], "caution": "Some of these results are doubtful; see the notes after them.", "substrate": {"formula": "Sc2Se3", "space_group": "Fddd", "lattice_lengths_A": [7.689, 10.84, 23.003], "face": "(001)", "cells_in_the_ending": 1, "outer_planes_before_relaxing": "ScSe₂, Sc₂Se₂ at 1.9 Å", "on_the_relaxed_bare_face": "each element's outermost atom lies at a depth of 0.0 Å for Se and 0.3 Å for Sc", "hse06_gap_eV": 1.25, "r2scan_rvv10_gap_without_spin_orbit_coupling_eV": 0.9, "spin_orbit_coupling_included": true, "bare_ionisation_energy_eV": 5.46, "bare_electron_affinity_eV": 4.21}, "film": {"formula": "Sr2B2O5", "space_group": "P2_1/c", "lattice_lengths_A": [7.723, 5.335, 11.824], "face": "(001)", "cells_in_the_ending": 1, "outer_planes_before_relaxing": "SrO₂, SrO at 0.4 Å, B₂O at 1.0 Å, O₂ at 2.0 Å", "on_the_relaxed_bare_face": "each element's outermost atom lies at a depth of 0.0 Å for O, 0.3 Å for Sr and 0.9 Å for B", "note": "The lattice lengths are the unstrained crystal's, and the bare levels the strained film's.", "hse06_gap_eV": 6.17, "r2scan_rvv10_gap_without_spin_orbit_coupling_eV": 4.93, "spin_orbit_coupling_included": true, "bare_ionisation_energy_eV": 6.25, "bare_electron_affinity_eV": 0.09}, "fit": "2 cells of Sr₂B₂O₅(001) on 2 of Sc₂Se₃(001), with [100] along [100], in 83.3 Å² and 224 atoms; the film is strained by +1.6% and −0.4% in the plane and −0.1% along its normal", "values": {"valence_offset_eV": -3.25, "conduction_offset_eV": 1.67, "work_of_separation_J_per_m2": 1.18, "shortest_distance_across_A": 2.0, "interface_dipole_eV": -2.45, "alignment": "straddling (type I), with the lower conduction edge in Sc₂Se₃ and the higher valence edge in Sc₂Se₃"}, "standard_errors": {}, "definitions": {"valence_offset_eV": "The film's valence edge less the substrate's.", "conduction_offset_eV": "The film's conduction edge less the substrate's.", "work_of_separation_J_per_m2": "The energy to part the interface into two relaxed slabs, with the film still strained.", "shortest_distance_across_A": "The shortest distance between an atom of the substrate and one of the film.", "interface_dipole_eV": "How far joining raises the film's levels against the substrate's, from where a common vacuum level puts them."}, "search": ["the learned potential PET-MAD, with D3's dispersion, relaxed 32 placings, and has a work of separation of 1.26 J/m² for this one", "Sc₂Se₃ ends, before relaxing and in one cell of its face, in ScSe₂, Sc₂Se₂ at 1.9 Å", "Sr₂B₂O₅ ends, before relaxing and in one cell of its face, in SrO₂, SrO at 0.4 Å, B₂O at 1.0 Å, O₂ at 2.0 Å"], "other_endings": [], "bonding": "shortest distance across 2.00 Å (O–Sc, the film's atom first); contacts within 1.17 times their covalent radii and 0.7 Å of both atoms' shortest: O–Sc 3.6 per nm² at 2.00–2.22 Å, Sr–Se 8.4 per nm² at 2.98–3.65 Å", "structure": {"cell_A": [[-4.448, 6.271, 0.0], [-8.842, -6.271, 0.0], [0.0, 0.0, 60.48]], "symbols": "Sc Se Se Sc Se Se Sc Se Se Sc Sc Se Se Sc Se Se Sc Se Se Sc Sc Se Se Sc Se Se Sc Se Se Sc Sc Se Se Sc Se Se Sc Se Se Sc Sc Se Se Sc Se Se Sc Se Se Sc Sc Se Se Sc Se Se Sc Se Se Sc Sc Se Se Sc Se Se Sc Se Se Sc Sc Se Se Sc Se Se Sc Se Se Sc O Sr O O Sr B B O O O O B B Sr O O Sr O O Sr O O Sr B B O O O O B B Sr O O Sr O O Sr O O Sr B B O O O O B B Sr O O Sr O O Sr O O Sr B B O O O O B B Sr O O Sr O O Sr O O Sr B B O O O O B B Sr O O Sr O O Sr O O Sr B B O O O O B B Sr O O Sr O O Sr O O Sr B B O O O O B B Sr O O Sr O O Sr O O Sr B B O O O O B B Sr O O Sr O", "substrate_atoms": 80, "positions_from_the_learned_potential_A": [[-11.07, -3.13, 8.26], [-8.99, -1.66, 7.88], [-4.3, 1.65, 7.89], [-7.75, -3.13, 9.74], [-1.09, 1.52, 9.89], [-12.2, -1.52, 9.89], [-9.97, 0.01, 9.75], [-4.42, 1.61, 11.7], [-8.87, -1.61, 11.7], [-2.23, 3.14, 11.79], [-5.55, 3.14, 13.65], [-3.33, 4.67, 13.67], [-9.96, -4.67, 13.67], [-0.0, 0.0, 15.53], [-8.84, -1.58, 15.56], [-4.45, 1.58, 15.56], [-2.22, 3.14, 15.59], [-9.92, -4.72, 17.45], [-3.37, 4.72, 17.45], [-5.55, 3.14, 17.47], [-6.64, -0.0, 19.4], [-4.47, 1.58, 19.42], [-8.82, -1.58, 19.42], [-3.32, 0.0, 21.28], [-3.35, 4.72, 21.31], [-1.1, 1.55, 21.31], [-5.55, 3.14, 21.34], [-8.86, -1.53, 23.2], [-4.43, 1.53, 23.2], [-6.64, -0.0, 23.22], [-3.33, 0.01, 25.2], [-1.14, 1.55, 25.11], [-12.16, -1.54, 25.1], [-2.27, 3.12, 27.0], [-4.35, 1.46, 27.18], [-8.88, -1.55, 27.06], [-0.04, -0.01, 27.0], [-3.35, 4.72, 28.8], [-1.14, 1.57, 28.85], [-3.08, -0.24, 29.3], [-4.42, -3.13, 8.26], [-2.35, -1.66, 7.88], [-10.95, 1.65, 7.89], [-5.55, 3.14, 9.74], [-7.74, 1.52, 9.89], [-5.56, -1.52, 9.89], [-3.32, 0.01, 9.75], [-6.62, -4.67, 11.7], [-6.67, 4.67, 11.7], [-4.42, -3.14, 11.79], [-7.74, -3.14, 13.65], [-5.53, -1.6, 13.67], [-7.76, 1.6, 13.67], [-6.65, 0.0, 15.53], [-6.65, 4.69, 15.56], [-6.64, -4.69, 15.56], [-8.87, 3.14, 15.59], [-7.72, 1.55, 17.45], [-5.57, -1.55, 17.45], [-7.74, -3.14, 17.47], [0.0, 0.0, 19.4], [-6.66, -4.69, 19.42], [-6.63, 4.69, 19.42], [-9.97, 0.0, 21.28], [-5.54, -1.55, 21.31], [-7.75, 1.55, 21.31], [-7.74, -3.14, 21.34], [-2.21, -1.53, 23.2], [-11.08, 1.53, 23.2], [-0.0, -0.0, 23.22], [-9.95, -0.0, 25.13], [-7.75, 1.54, 25.14], [-5.53, -1.53, 25.15], [-4.4, -3.08, 27.02], [-6.66, -4.63, 26.97], [-6.64, 4.66, 27.04], [-6.61, 0.03, 27.08], [-5.48, -1.56, 28.95], [-7.82, 1.59, 28.87], [-10.07, 0.12, 28.77], [-9.34, 2.51, 52.6], [-7.39, -2.97, 52.29], [-7.39, -0.57, 52.17], [-9.74, -2.44, 52.21], [-9.75, 0.07, 52.07], [-10.95, -2.79, 51.72], [-8.9, -6.05, 51.63], [-7.73, -5.35, 51.51], [-5.52, -2.75, 50.62], [-11.3, -1.98, 50.55], [-9.11, 0.54, 49.74], [-7.95, 1.25, 49.61], [-5.85, -2.01, 49.47], [-7.02, -4.88, 49.03], [-7.07, -2.33, 48.94], [-9.42, -4.29, 48.86], [-9.45, -1.8, 48.71], [-12.07, -1.04, 48.59], [-6.35, -4.47, 46.7], [-6.2, -1.7, 46.6], [-8.54, -0.85, 46.44], [-10.31, -2.42, 46.38], [-8.28, 1.61, 46.26], [-9.61, -1.39, 45.82], [-7.28, -4.45, 45.71], [-8.34, -5.3, 45.57], [-7.07, -3.37, 44.79], [-10.2, -0.88, 44.63], [-8.93, 1.05, 43.86], [-9.98, 0.2, 43.72], [-7.66, -2.86, 43.6], [-8.99, -5.86, 43.16], [-6.96, -1.83, 43.04], [-8.73, -3.4, 42.98], [-11.07, -2.55, 42.82], [-10.91, 0.23, 42.72], [-5.17, -3.18, 40.81], [-7.83, -2.43, 40.71], [-7.87, 0.09, 40.57], [-10.2, -1.96, 40.47], [-10.27, 0.63, 40.38], [-11.41, -2.24, 39.93], [-9.3, -5.45, 39.81], [-8.14, -4.76, 39.66], [-5.98, -2.14, 38.9], [-11.7, -1.54, 38.74], [-9.54, 1.09, 37.97], [-8.38, 1.77, 37.83], [-6.27, -1.43, 37.7], [-7.41, -4.3, 37.26], [-7.49, -1.72, 37.17], [-9.81, -3.76, 37.07], [-9.85, -1.24, 36.93], [-12.5, -0.49, 36.82], [-6.68, -3.74, 35.0], [-6.53, -1.16, 34.8], [-8.95, -0.49, 34.72], [-10.85, -1.88, 34.45], [-8.75, 1.94, 34.62], [-10.03, -0.89, 34.03], [-7.46, -4.12, 33.96], [-8.6, -4.84, 34.03], [-7.01, -3.69, 32.65], [-10.49, -0.23, 32.87], [-8.8, 1.35, 32.15], [-9.87, 0.59, 31.88], [-7.62, -2.46, 32.12], [-8.69, -5.17, 31.48], [-6.79, -1.4, 32.25], [-8.84, -2.57, 31.61], [-11.21, -2.34, 31.52], [-10.53, 0.48, 30.68], [-4.92, 5.65, 52.6], [-2.97, 0.17, 52.29], [-2.97, 2.56, 52.17], [-5.32, 0.69, 52.21], [-5.33, 3.21, 52.07], [-6.53, 0.35, 51.72], [-4.48, -2.91, 51.63], [-3.31, -2.22, 51.51], [-1.1, 0.38, 50.62], [-6.88, 1.15, 50.55], [-4.69, 3.67, 49.74], [-3.53, 4.39, 49.61], [-1.43, 1.13, 49.47], [-2.6, -1.75, 49.03], [-2.65, 0.81, 48.94], [-5.0, -1.16, 48.86], [-5.02, 1.34, 48.71], [-7.65, 2.1, 48.59], [-1.93, -1.34, 46.7], [-1.78, 1.44, 46.6], [-4.12, 2.28, 46.44], [-5.89, 0.71, 46.38], [-3.85, 4.74, 46.26], [-5.19, 1.74, 45.82], [-2.86, -1.32, 45.71], [-3.92, -2.16, 45.57], [-2.65, -0.23, 44.79], [-5.78, 2.25, 44.63], [-4.51, 4.18, 43.86], [-5.56, 3.34, 43.72], [-3.23, 0.27, 43.6], [-4.57, -2.72, 43.16], [-2.54, 1.3, 43.04], [-4.31, -0.26, 42.98], [-6.65, 0.58, 42.82], [-6.49, 3.36, 42.72], [-0.75, -0.05, 40.81], [-3.41, 0.7, 40.71], [-3.45, 3.23, 40.57], [-5.77, 1.18, 40.47], [-5.85, 3.76, 40.38], [-6.99, 0.89, 39.93], [-4.88, -2.31, 39.81], [-3.72, -1.63, 39.66], [-1.56, 1.0, 38.9], [-7.28, 1.6, 38.74], [-5.12, 4.23, 37.97], [-3.96, 4.91, 37.83], [-1.85, 1.71, 37.7], [-2.99, -1.16, 37.26], [-3.07, 1.42, 37.17], [-5.39, -0.63, 37.07], [-5.43, 1.9, 36.93], [-8.08, 2.64, 36.82], [-2.4, -0.5, 34.79], [-2.16, 2.0, 34.81], [-4.7, 2.91, 34.55], [-6.38, 1.32, 34.06], [-4.38, 5.31, 34.56], [-5.69, 2.46, 33.77], [-3.43, -0.87, 34.01], [-4.2, -1.97, 34.19], [-3.87, -0.12, 32.88], [-6.15, 3.12, 32.52], [-4.65, 4.95, 32.07], [-5.81, 4.33, 31.77], [-3.28, 0.8, 31.99], [-4.53, -2.5, 31.68], [-2.25, 1.59, 32.34], [-3.93, 0.87, 30.77], [-6.44, 0.78, 31.42], [-2.28, -1.53, 30.84]], "relaxed_positions_A": [[-11.07, -3.13, 8.26], [-8.99, -1.66, 7.88], [-4.3, 1.65, 7.89], [-7.75, -3.13, 9.74], [-1.09, 1.52, 9.89], [-12.2, -1.52, 9.89], [-9.97, 0.01, 9.75], [-4.42, 1.61, 11.7], [-8.87, -1.61, 11.7], [-2.23, 3.14, 11.79], [-5.55, 3.14, 13.65], [-3.33, 4.67, 13.67], [-9.96, -4.67, 13.67], [0.0, 0.0, 15.53], [-8.84, -1.58, 15.56], [-4.45, 1.58, 15.56], [-2.22, 3.14, 15.59], [-9.92, -4.72, 17.45], [-3.37, 4.72, 17.45], [-5.55, 3.14, 17.47], [-6.64, 0.0, 19.4], [-4.47, 1.58, 19.42], [-8.82, -1.58, 19.42], [-3.32, 0.0, 21.28], [-3.35, 4.72, 21.31], [-1.1, 1.55, 21.31], [-5.55, 3.14, 21.34], [-8.86, -1.53, 23.2], [-4.43, 1.53, 23.2], [-6.64, 0.0, 23.22], [-3.34, 0.01, 25.18], [-1.15, 1.56, 25.12], [-12.17, -1.53, 25.12], [-2.28, 3.13, 27.01], [-4.35, 1.46, 27.21], [-8.89, -1.53, 27.09], [-0.05, 0.02, 27.0], [-3.38, 4.75, 28.81], [-1.16, 1.59, 28.87], [-3.09, -0.23, 29.28], [-4.42, -3.13, 8.26], [-2.35, -1.66, 7.88], [-10.95, 1.65, 7.89], [-5.55, 3.14, 9.74], [-7.74, 1.52, 9.89], [-5.56, -1.52, 9.89], [-3.32, 0.01, 9.75], [-6.62, -4.67, 11.7], [-6.67, 4.67, 11.7], [-4.42, -3.14, 11.79], [-7.74, -3.14, 13.65], [-5.53, -1.6, 13.67], [-7.76, 1.6, 13.67], [-6.65, 0.0, 15.53], [-6.65, 4.69, 15.56], [-6.64, -4.69, 15.56], [-8.87, 3.14, 15.59], [-7.72, 1.55, 17.45], [-5.57, -1.55, 17.45], [-7.74, -3.14, 17.47], [0.0, 0.0, 19.4], [-6.66, -4.69, 19.42], [-6.63, 4.69, 19.42], [-9.97, 0.0, 21.28], [-5.54, -1.55, 21.31], [-7.75, 1.55, 21.31], [-7.74, -3.14, 21.34], [-2.21, -1.53, 23.2], [-11.08, 1.53, 23.2], [0.0, 0.0, 23.22], [-9.96, 0.01, 25.11], [-7.76, 1.54, 25.17], [-5.54, -1.51, 25.18], [-4.41, -3.08, 27.02], [-6.67, -4.62, 26.97], [-6.65, 4.68, 27.05], [-6.62, 0.05, 27.1], [-5.49, -1.54, 28.98], [-7.86, 1.61, 28.9], [-10.08, 0.13, 28.77], [-9.33, 2.49, 52.6], [-7.38, -3.0, 52.29], [-7.38, -0.6, 52.17], [-9.73, -2.47, 52.21], [-9.74, 0.05, 52.07], [-10.94, -2.81, 51.72], [-8.89, -6.07, 51.63], [-7.72, -5.38, 51.51], [-5.51, -2.78, 50.62], [-11.29, -2.01, 50.56], [-9.1, 0.51, 49.74], [-7.94, 1.22, 49.62], [-5.84, -2.04, 49.47], [-7.01, -4.91, 49.04], [-7.05, -2.35, 48.94], [-9.4, -4.32, 48.86], [-9.43, -1.82, 48.71], [-12.06, -1.06, 48.59], [-6.34, -4.5, 46.7], [-6.19, -1.72, 46.6], [-8.53, -0.88, 46.44], [-10.29, -2.45, 46.38], [-8.26, 1.58, 46.26], [-9.6, -1.42, 45.82], [-7.27, -4.48, 45.71], [-8.33, -5.32, 45.57], [-7.06, -3.39, 44.79], [-10.19, -0.91, 44.63], [-8.92, 1.02, 43.86], [-9.97, 0.18, 43.72], [-7.64, -2.89, 43.6], [-8.98, -5.89, 43.16], [-6.95, -1.86, 43.04], [-8.72, -3.43, 42.99], [-11.06, -2.58, 42.82], [-10.9, 0.2, 42.72], [-5.16, -3.21, 40.81], [-7.82, -2.46, 40.71], [-7.86, 0.06, 40.57], [-10.18, -1.98, 40.47], [-10.26, 0.6, 40.38], [-11.4, -2.27, 39.93], [-9.29, -5.48, 39.81], [-8.13, -4.79, 39.66], [-5.97, -2.17, 38.9], [-11.69, -1.56, 38.74], [-9.53, 1.06, 37.98], [-8.37, 1.75, 37.83], [-6.26, -1.46, 37.7], [-7.4, -4.32, 37.26], [-7.48, -1.74, 37.17], [-9.8, -3.79, 37.07], [-9.84, -1.27, 36.93], [-12.49, -0.52, 36.82], [-6.66, -3.78, 35.02], [-6.5, -1.19, 34.78], [-8.91, -0.53, 34.74], [-10.82, -1.91, 34.5], [-8.74, 1.9, 34.61], [-10.01, -0.93, 34.05], [-7.44, -4.15, 33.97], [-8.58, -4.87, 34.05], [-6.99, -3.73, 32.67], [-10.48, -0.27, 32.9], [-8.78, 1.31, 32.16], [-9.84, 0.54, 31.9], [-7.58, -2.49, 32.13], [-8.64, -5.23, 31.47], [-6.74, -1.44, 32.26], [-8.8, -2.6, 31.62], [-11.17, -2.4, 31.47], [-10.5, 0.42, 30.71], [-4.91, 5.62, 52.6], [-2.96, 0.14, 52.29], [-2.96, 2.54, 52.17], [-5.31, 0.66, 52.21], [-5.32, 3.18, 52.07], [-6.52, 0.32, 51.72], [-4.47, -2.94, 51.63], [-3.3, -2.24, 51.51], [-1.09, 0.36, 50.62], [-6.86, 1.13, 50.56], [-4.68, 3.65, 49.74], [-3.52, 4.36, 49.62], [-1.41, 1.1, 49.47], [-2.59, -1.78, 49.04], [-2.63, 0.78, 48.94], [-4.98, -1.18, 48.86], [-5.01, 1.31, 48.71], [-7.64, 2.07, 48.59], [-1.92, -1.36, 46.7], [-1.77, 1.41, 46.6], [-4.11, 2.26, 46.44], [-5.87, 0.69, 46.38], [-3.84, 4.71, 46.26], [-5.18, 1.72, 45.82], [-2.85, -1.34, 45.71], [-3.91, -2.19, 45.57], [-2.64, -0.26, 44.79], [-5.77, 2.23, 44.63], [-4.5, 4.15, 43.86], [-5.55, 3.31, 43.72], [-3.22, 0.25, 43.6], [-4.56, -2.75, 43.16], [-2.53, 1.28, 43.04], [-4.3, -0.29, 42.99], [-6.64, 0.55, 42.82], [-6.48, 3.34, 42.72], [-0.74, -0.07, 40.81], [-3.4, 0.68, 40.71], [-3.44, 3.2, 40.57], [-5.76, 1.15, 40.47], [-5.83, 3.74, 40.38], [-6.98, 0.86, 39.93], [-4.87, -2.34, 39.81], [-3.7, -1.65, 39.66], [-1.55, 0.97, 38.9], [-7.27, 1.57, 38.74], [-5.11, 4.2, 37.98], [-3.95, 4.88, 37.83], [-1.84, 1.68, 37.7], [-2.98, -1.19, 37.26], [-3.05, 1.39, 37.17], [-5.38, -0.65, 37.07], [-5.42, 1.87, 36.93], [-8.07, 2.61, 36.82], [-2.36, -0.54, 34.81], [-2.14, 1.96, 34.79], [-4.67, 2.88, 34.57], [-6.37, 1.3, 34.11], [-4.34, 5.27, 34.54], [-5.68, 2.43, 33.79], [-3.4, -0.91, 34.03], [-4.17, -2.01, 34.2], [-3.85, -0.13, 32.92], [-6.14, 3.09, 32.55], [-4.6, 4.89, 32.08], [-5.78, 4.3, 31.79], [-3.25, 0.78, 32.01], [-4.49, -2.56, 31.66], [-2.2, 1.55, 32.34], [-3.91, 0.85, 30.81], [-6.42, 0.74, 31.41], [-2.27, -1.53, 30.88]], "largest_force_eV_per_A": 0.022}, "notes_on_the_results": {"warnings": ["The joined cell has rearranged, moving an atom of O in Sr₂B₂O₅ by 1.3 Å, and another search could end elsewhere."]}, "run_times": ["structure search with the learned potential PET-MAD and D3 (224 atoms): 552 s on 16 vCPUs (Intel Xeon).", "r²SCAN+rVV10 potentials and edges of a bulk crystal in our DFT code, 2 runs (20 to 36 atoms): 8 to 9 s each on 16 vCPUs (AMD EPYC).", "HSE06 band edges of a bulk crystal in our DFT code, 2 runs (20 to 36 atoms): 28 to 35 s each on 60 vCPUs (AMD EPYC).", "r²SCAN+rVV10 relaxation of a slab in our DFT code, 3 runs (80 to 224 atoms): 100 to 1,204 s each on 16 vCPUs (Intel Xeon).", "r²SCAN+rVV10 single point of a slab in our DFT code, 3 runs (80 to 224 atoms): 65 to 838 s each on 16 vCPUs (AMD EPYC, Intel Xeon)."]}